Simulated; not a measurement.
{"material": "F-43m AlP(110) on F-43m CuCl(110)", "family": "junctions of semiconductors and insulators", "design": {"substrate": "CuCl", "film": "AlP", "fit": 1}, "method": "One abrupt interface between two stoichiometric slabs in vacuum, at 0 K, with the film strained to the substrate. Indices are on the axes of each space group's standard setting. Each crystal was relaxed beforehand in r²SCAN+rVV10 in VASP. The learned potential PET-MAD ranked its faces and endings, and with D3 chose the arrangement, and but for magnetic metals and some other magnets set the film's thinning and inner displacements and each slab's far face, which DFT holds as they are. r²SCAN+rVV10 in our DFT code (PAW, 480 eV, dipole correction) relaxed up to 6 Å on each side of the interface, and the same atoms of each slab alone, for up to three pairs of endings. The values are those of the pair with the highest work of separation less the cost of its two cuts, which is the potential's less what the bare slabs gain in DFT. Band edges are those of the unstrained bulk crystals in HSE06, plus any spin–orbit shift from r²SCAN in VASP, lined up by the atoms' potentials in each slab's middle, and followed to the interface along any field there.", "check_against_measurements": {"summary": "The valence offsets were compared with published measurements on 103 pairs, whatever face was measured, and the conduction offsets on 40, many of them derived from measured gaps. They were 0.91 and 0.93 eV off (root mean square). Half of the valence offsets were within 0.38 eV, but 19 missed by over 1 eV, and the worst by 3.9 eV. Sorted afterwards, those with a face that is said to be made neutral by a partly filled plane, or with a warning of a field, did no better than predicting no change, and those with a gap of over 6 eV were about 1.2 eV off. The work and the dipole are unchecked. About a fifth of the library was added after this comparison: most of its magnets, ordered alloys and semimetals, every crystal of over 24 atoms, and those with Pr, Nd or a noble gas.", "properties": {"valence offset": {"bar": "missed, with a mean error in a change of 0.92 eV, against a bar of 0.35 and 1.76 for predicting no change", "least_change_taken_as_resolved": "0.95 eV"}, "conduction offset": {"bar": "missed, with a mean error in a change of 0.70 eV, against a bar of 0.35 and 1.42 for predicting no change", "least_change_taken_as_resolved": "0.95 eV"}}}, "known_limit": "Our DFT code often warns that a k-mesh, which is shifted off Γ, lacks the crystal's symmetry. For 107 bulk crystals with that warning, the HSE06 gaps were within 0.1 eV of VASP's. Its effect on the slabs is untested.", "warnings": ["Nothing tests how far the two crystals would react in time, or whether this interface could be grown. Other faces, endings or oxygen contents can give very different values."], "substrate": {"formula": "CuCl", "space_group": "F-43m", "lattice_lengths_A": [5.329, 5.329, 5.329], "face": "(110)", "cells_in_the_ending": 1, "outer_planes_before_relaxing": "CuCl, CuCl at 1.9 Å", "on_the_relaxed_bare_face": "each element's outermost atom lies at a depth of 0.0 Å for Cl and 1.1 Å for Cu", "hse06_gap_eV": 2.36, "r2scan_rvv10_gap_without_spin_orbit_coupling_eV": 0.94, "spin_orbit_coupling_included": true, "bare_ionisation_energy_eV": 5.85, "bare_electron_affinity_eV": 3.49}, "film": {"formula": "AlP", "space_group": "F-43m", "lattice_lengths_A": [5.464, 5.464, 5.464], "face": "(110)", "cells_in_the_ending": 1, "outer_planes_before_relaxing": "AlP, AlP at 1.9 Å", "on_the_relaxed_bare_face": "each element's outermost atom lies at a depth of 0.0 Å for P and 0.6 Å for Al", "note": "The lattice lengths are the unstrained crystal's, and the bare levels the strained film's.", "hse06_gap_eV": 2.27, "r2scan_rvv10_gap_without_spin_orbit_coupling_eV": 1.86, "spin_orbit_coupling_included": false, "bare_ionisation_energy_eV": 6.15, "bare_electron_affinity_eV": 3.89}, "fit": "1 cell of AlP(110) on 1 of CuCl(110), with [1-10] along [1-10], in 20.1 Å² and 44 atoms; the film is strained by −2.5% and −2.5% in the plane and +1.6% along its normal", "values": {"valence_offset_eV": 0.18, "conduction_offset_eV": 0.08, "work_of_separation_J_per_m2": 1.33, "shortest_distance_across_A": 2.16, "interface_dipole_eV": 0.48, "alignment": "between types I and II, as the two conduction edges are nearly level"}, "standard_errors": {}, "definitions": {"valence_offset_eV": "The film's valence edge less the substrate's.", "conduction_offset_eV": "The film's conduction edge less the substrate's.", "work_of_separation_J_per_m2": "The energy to part the interface into two relaxed slabs, with the film still strained.", "shortest_distance_across_A": "The shortest distance between an atom of the substrate and one of the film.", "interface_dipole_eV": "How far joining raises the film's levels against the substrate's, from where a common vacuum level puts them."}, "search": ["the learned potential PET-MAD, with D3's dispersion, relaxed 32 placings, and has a work of separation of 1.33 J/m² for this one", "CuCl ends, before relaxing and in one cell of its face, in CuCl, CuCl at 1.9 Å", "AlP ends, before relaxing and in one cell of its face, in AlP, AlP at 1.9 Å"], "other_endings": [], "bonding": "shortest distance across 2.16 Å (P–Cu, the film's atom first); contacts within 1.17 times their covalent radii and 0.7 Å of both atoms' shortest: P–Cu 5.0 per nm² at 2.16 Å, Al–Cl 5.0 per nm² at 2.31 Å", "structure": {"cell_A": [[3.768, 0.0, 0.0], [0.0, 5.329, 0.0], [0.0, 0.0, 53.76]], "symbols": "Cu Cl Cu Cl Cu Cl Cu Cl Cu Cl Cu Cl Cu Cl Cu Cl Cu Cl Cu Cl Cu Cl Cu Cl Al P Al P Al P Al P Al P Al P Al P Al P Al P Al P", "substrate_atoms": 24, "positions_from_the_learned_potential_A": [[1.9, 2.87, 7.58], [0.01, 3.62, 6.51], [0.02, 4.48, 8.55], [1.89, 0.84, 8.65], [1.88, 2.54, 10.12], [3.77, 3.78, 10.68], [0.0, 0.0, 12.37], [1.88, 1.33, 12.37], [1.88, 2.66, 14.26], [0.0, 4.0, 14.26], [0.0, 0.0, 16.14], [1.88, 1.33, 16.14], [1.88, 2.66, 18.03], [0.0, 4.0, 18.03], [0.0, 0.0, 19.91], [1.88, 1.33, 19.91], [1.88, 2.66, 21.79], [0.0, 4.0, 21.79], [0.0, 0.56, 23.02], [1.89, 1.48, 23.79], [1.91, 3.06, 26.18], [0.03, 4.08, 25.29], [0.03, 4.52, 27.44], [1.91, 1.19, 27.5], [0.03, 5.3, 46.61], [1.92, 1.1, 47.25], [1.92, 2.22, 45.17], [0.04, 3.59, 45.06], [0.04, 4.91, 43.1], [1.92, 0.95, 43.15], [1.92, 2.22, 41.17], [0.03, 3.59, 41.17], [0.03, 4.89, 39.2], [1.92, 0.93, 39.2], [1.92, 2.22, 37.24], [0.03, 3.59, 37.24], [0.03, 4.89, 35.28], [1.92, 0.93, 35.28], [1.91, 2.23, 33.32], [0.03, 3.59, 33.32], [0.03, 4.89, 31.36], [1.91, 0.92, 31.37], [1.92, 2.32, 29.5], [0.04, 3.64, 29.4]], "relaxed_positions_A": [[1.9, 2.87, 7.58], [0.01, 3.62, 6.51], [0.02, 4.48, 8.55], [1.89, 0.84, 8.65], [1.88, 2.54, 10.12], [3.77, 3.78, 10.68], [0.0, 0.0, 12.37], [1.88, 1.33, 12.37], [1.88, 2.66, 14.26], [0.0, 4.0, 14.26], [0.0, 0.0, 16.14], [1.88, 1.33, 16.14], [1.88, 2.66, 18.03], [0.0, 4.0, 18.03], [0.0, 0.0, 19.91], [1.88, 1.33, 19.91], [1.88, 2.66, 21.79], [0.0, 4.0, 21.79], [0.01, 0.42, 23.22], [1.89, 1.5, 23.79], [1.9, 3.04, 26.11], [0.02, 4.1, 25.28], [0.03, 4.55, 27.44], [1.92, 1.19, 27.46], [0.03, 5.29, 46.65], [1.92, 1.09, 47.28], [1.92, 2.21, 45.2], [0.04, 3.58, 45.09], [0.03, 4.9, 43.13], [1.92, 0.95, 43.18], [1.91, 2.22, 41.2], [0.03, 3.58, 41.2], [0.03, 4.88, 39.23], [1.92, 0.92, 39.23], [1.91, 2.22, 37.27], [0.03, 3.58, 37.27], [0.03, 4.88, 35.31], [1.92, 0.92, 35.31], [1.92, 2.21, 33.34], [0.03, 3.58, 33.34], [0.03, 4.87, 31.37], [1.92, 0.91, 31.37], [1.92, 2.29, 29.48], [0.03, 3.62, 29.39]], "largest_force_eV_per_A": 0.034}, "run_times": ["structure search with the learned potential PET-MAD and D3 (44 atoms): 106 s on 16 vCPUs (AMD EPYC).", "r²SCAN+rVV10 potentials and edges of a bulk crystal in our DFT code, 2 runs (2 atoms): 4 to 12 s each on 16 vCPUs (AMD EPYC).", "HSE06 band edges of a bulk crystal in our DFT code, 2 runs (2 atoms): 4 to 5 s each on 16 vCPUs (AMD EPYC).", "r²SCAN+rVV10 relaxation of a slab in our DFT code, 3 runs (20 to 44 atoms): 16 to 73 s each on 16 vCPUs (AMD EPYC, Intel Xeon).", "r²SCAN+rVV10 single point of a slab in our DFT code, 3 runs (20 to 44 atoms): 6 to 31 s each on 16 vCPUs (AMD EPYC)."]}